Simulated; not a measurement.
{"property": "how strain changes a point defect's energies", "host": "zinc-blende GaSb", "formula": "GaSb", "defect": "Sc on a site of Ga", "symbol": "Sc_Ga", "method": "Plane-wave PAW DFT, in a supercell of 256 sites with one k-point away from Γ, Gaussian smearing of 0.01 eV and no symmetry, at 0 K and without vibrations, dispersion or spin–orbit coupling. Each charge starts from its own lowest site, structure and spin, which a search of many sites, rebonded shapes and random moves had found in r²SCAN and HSE06, without strain. HSE06 relaxed the atoms to 0.005 eV/Å without strain, and to 0.01 at each strain of the series. DD-r²SCAN and r²SCAN each moved the atoms again, without strain. Each method has its own lattice and elastic constants, and its cutoff's middle is 390 eV in HSE06, 450 eV in DD-r²SCAN and 450 eV in r²SCAN. DD-r²SCAN is a dielectric-dependent global hybrid on r²SCAN, whose 6.5% of exact exchange is the inverse of r²SCAN's optical permittivity. Each relaxed cell was searched for lower electronic states. A strained one starts from the unstrained structure and magnetic order, so another form may come lower under strain. Dipoles come from the stress less the perfect supercell's, averaged over the defect's own symmetry.", "known_error": "Against measurements, and as a share of their mean size, HSE06 missed the volumes of 12 dopants in Si, Ge, GaAs and diamond by 20% on average, the pressure shifts of 16 levels in Si, Ge, GaAs and InP by 19%, and the traceless dipoles of 6 defects in Si and diamond by 26%, with every clear sign right. Most of those levels' shifts are largely the band's own. No other host was checked, and so no oxide or nitride.", "definitions": "Strain and stress are positive in tension. The conventional cell's a lies along x and its b in the plane of x and y, and tensors are listed as xx, yy, zz, yz, xz and xy. The elastic dipole is minus the formation energy's slope in the strain, with the atoms' chemical potentials fixed. The relaxation volume is that energy's slope in the pressure, where 1 Å³ is 6.24 meV/GPa. It's the crystal's change of volume at a fixed number of sites. An atom's listed neighbours are only its nearest, and may leave out bonds that are over about a tenth longer. Under biaxial strain the crystal is a film on the named plane with a free face, and under uniaxial stress a bar along the named direction with free sides, both by linear elasticity.", "notes": [], "host_crystal": {"space_group": "F-43m", "a_b_c_Å": {"HSE06": [6.141, 6.141, 6.141], "DD-r²SCAN": [6.122, 6.122, 6.122], "r²SCAN": [6.132, 6.132, 6.132]}, "volume_per_atom_Å3": {"HSE06": 28.94, "DD-r²SCAN": 28.68, "r²SCAN": 28.82}, "bulk_modulus_GPa": {"HSE06": 54, "DD-r²SCAN": 55, "r²SCAN": 54}, "elastic_constants_in_HSE06_GPa": {"C11": 87, "C12": 37, "C44": 44}, "band_gap_eV": {"HSE06": 0.73, "DD-r²SCAN": 0.73, "r²SCAN": 0.42}, "gap_under_pressure_meV_per_GPa": {"HSE06": 153.1, "DD-r²SCAN": 145.1, "r²SCAN": 141.1}}, "states": [{"charge": 0, "net_spin_μB": 0, "structure_in_HSE06": {"point_group_within_0.04_Å": "-43m", "in_words": "One Sc has 4 Sb at 2.81 Å, and lies on a site of Ga, which in the perfect crystal has 4 neighbours at a mean 2.66 Å.", "nearest_atoms_Å": ["Sc 0.00 0.00 0.00", "Sb -1.62 1.62 1.62", "Sb -1.62 -1.62 -1.62", "Sb 1.62 1.62 -1.62", "Sb 1.62 -1.62 1.62"]}, "Bader_charges_and_volumes_in_HSE06": "Sc +1.63 e and 14.2 Å³; the perfect host's Ga +0.44 e and 20.6 Å³; the perfect host's Sb -0.44 e and 37.3 Å³", "elastic_dipole_eV": {"HSE06": [5.1, 5.1, 5.1, 0.0, 0.0, 0.0], "DD-r²SCAN": [5.3, 5.3, 5.3, 0.0, 0.0, 0.0], "r²SCAN": [5.2, 5.2, 5.2, 0.0, 0.0, 0.0]}, "relaxation_volume_Å3": {"HSE06": 15.2, "DD-r²SCAN": 15.5, "r²SCAN": 15.4}, "slopes_of_the_formation_energy": {"meV_per_%_of_biaxial_strain": {"(0 0 1)": {"HSE06": -59, "DD-r²SCAN": -61, "r²SCAN": -59}}, "meV_per_%_of_strain_under_uniaxial_stress": {"[1 1 0]": {"HSE06": -28, "DD-r²SCAN": -30, "r²SCAN": -29}}}}], "agreement_of_the_methods": "Each of the defect's volumes and slopes has 3 methods. Of the 3 that aren't close to zero, they agree on every sign, and their range is a median 4% of the largest size.", "series_in_HSE06": {"hydrostatic_pressure": {"volume_change_%": [-1.5, 0.0, 1.5], "pressure_GPa": [0.83, 0.0, -0.77], "band_gap_eV": [0.858, 0.734, 0.612], "charge_0": {"change_in_formation_energy_meV": [78, 0, -74], "mean_distance_from_Sc_to_its_4_nearest_Sb_Å": [2.798, 2.811, 2.825]}}, "biaxial_strain_on_(0 0 1)": {"strain_%": [-2.0, -1.0, 0.0, 1.0, 2.0], "stress_GPa": [-2.0, -0.96, 0.0, 0.9, 1.73], "volume_change_per_unit_strain": 1.16, "band_gap_eV": [0.836, 0.788, 0.734, 0.565, 0.399], "charge_0": {"change_in_formation_energy_meV": [103, 55, 0, -61, -127], "mean_distance_from_Sc_to_its_4_nearest_Sb_Å": [2.792, 2.802, 2.811, 2.82, 2.83]}}, "uniaxial_stress_along_[1 1 0]": {"strain_%": [-1.0, 0.0, 1.0], "stress_GPa": [-0.93, 0.0, 0.88], "volume_change_per_unit_strain": 0.56, "band_gap_eV": [0.717, 0.734, 0.653], "charge_0": {"change_in_formation_energy_meV": [26, 0, -31], "mean_distance_from_Sc_to_its_4_nearest_Sb_Å": [2.806, 2.811, 2.816]}}}, "run_times": ["HSE06 relaxation and search for lower states of the perfect supercell, in the DFT code (256 atoms): 101 s on one H100.", "HSE06 relaxation and search for lower states, in the DFT code (256 atoms): 115 s on one H100.", "HSE06 relaxations and searches for lower states under strain of the perfect supercell, in the DFT code, 3 runs (256 atoms): 193 to 376 s each on one H100.", "HSE06 relaxations and searches for lower states under strain, in the DFT code (256 atoms): 876 s on one H100.", "DD-r²SCAN relaxation and search for lower states of the perfect supercell, in the DFT code (256 atoms): 137 s on one H100.", "DD-r²SCAN relaxation and search for lower states, in the DFT code (256 atoms): 139 s on one H100.", "r²SCAN relaxation and search for lower states of the perfect supercell, in the DFT code (256 atoms): 336 s on 32 vCPUs (Intel Xeon).", "r²SCAN relaxation and search for lower states, in the DFT code (256 atoms): 915 s on 32 vCPUs (AMD EPYC 9755)."]}